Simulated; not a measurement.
{"material": "F-43m BAs(110) on P2₁/c As₂Se₃(010)", "family": "junctions of semiconductors and insulators", "design": {"substrate": "As2Se3", "film": "BAs", "fit": 1}, "method": "One abrupt interface between two stoichiometric slabs in vacuum, at 0 K, with the film strained to the substrate. Indices are on the axes of each space group's standard setting. Each crystal was relaxed beforehand in r²SCAN+rVV10 in VASP. The learned potential PET-MAD ranked its faces and endings, and with D3 chose the arrangement, and but for magnetic metals and some other magnets set the film's thinning and inner displacements and each slab's far face, which DFT holds as they are. r²SCAN+rVV10 in our DFT code (PAW, 480 eV, dipole correction) relaxed up to 6 Å on each side of the interface, and the same atoms of each slab alone, for up to three pairs of endings. The values are those of the pair with the highest work of separation less the cost of its two cuts, which is the potential's less what the bare slabs gain in DFT. Band edges are those of the unstrained bulk crystals in HSE06, plus any spin–orbit shift from r²SCAN in VASP, lined up by the atoms' potentials in each slab's middle, and followed to the interface along any field there.", "check_against_measurements": {"summary": "The valence offsets were compared with published measurements on 103 pairs, whatever face was measured, and the conduction offsets on 40, many of them derived from measured gaps. They were 0.91 and 0.93 eV off (root mean square). Half of the valence offsets were within 0.38 eV, but 19 missed by over 1 eV, and the worst by 3.9 eV. Sorted afterwards, those with a face that is said to be made neutral by a partly filled plane, or with a warning of a field, did no better than predicting no change, and those with a gap of over 6 eV were about 1.2 eV off. The work and the dipole are unchecked. About a fifth of the library was added after this comparison: most of its magnets, ordered alloys and semimetals, every crystal of over 24 atoms, and those with Pr, Nd or a noble gas.", "properties": {"valence offset": {"bar": "missed, with a mean error in a change of 0.92 eV, against a bar of 0.35 and 1.76 for predicting no change", "least_change_taken_as_resolved": "0.95 eV"}, "conduction offset": {"bar": "missed, with a mean error in a change of 0.70 eV, against a bar of 0.35 and 1.42 for predicting no change", "least_change_taken_as_resolved": "0.95 eV"}}}, "known_limit": "Our DFT code often warns that a k-mesh, which is shifted off Γ, lacks the crystal's symmetry. For 107 bulk crystals with that warning, the HSE06 gaps were within 0.1 eV of VASP's. Its effect on the slabs is untested.", "warnings": ["Nothing tests how far the two crystals would react in time, or whether this interface could be grown. Other faces, endings or oxygen contents can give very different values."], "substrate": {"formula": "As2Se3", "space_group": "P2_1/c", "lattice_lengths_A": [4.306, 9.982, 12.828], "face": "(010)", "cells_in_the_ending": 1, "outer_planes_before_relaxing": "Se₂, As₂Se at 1.0 Å, As₂Se at 2.2 Å, Se₂ at 3.0 Å", "on_the_relaxed_bare_face": "each element's outermost atom lies at a depth of 0.0 Å for Se and 0.8 Å for As", "hse06_gap_eV": 1.96, "r2scan_rvv10_gap_without_spin_orbit_coupling_eV": 1.47, "spin_orbit_coupling_included": true, "bare_ionisation_energy_eV": 5.66, "bare_electron_affinity_eV": 3.69}, "film": {"formula": "BAs", "space_group": "F-43m", "lattice_lengths_A": [4.78, 4.78, 4.78], "face": "(110)", "cells_in_the_ending": 1, "outer_planes_before_relaxing": "BAs, BAs at 1.7 Å", "on_the_relaxed_bare_face": "each element's outermost atom lies at a depth of 0.0 Å for As and 0.5 Å for B", "note": "The lattice lengths are the unstrained crystal's, and the bare levels the strained film's.", "hse06_gap_eV": 1.75, "r2scan_rvv10_gap_without_spin_orbit_coupling_eV": 1.34, "spin_orbit_coupling_included": true, "bare_ionisation_energy_eV": 5.7, "bare_electron_affinity_eV": 3.95}, "fit": "6 cells of BAs(110) on 2 of As₂Se₃(010), with [1-1-1] along [100], in 104.4 Å² and 268 atoms; the film is strained by +4.3% and +3.2% in the plane and −0.9% along its normal", "values": {"valence_offset_eV": 0.59, "conduction_offset_eV": 0.38, "work_of_separation_J_per_m2": 0.3, "shortest_distance_across_A": 2.11, "interface_dipole_eV": 0.63, "alignment": "staggered (type II), with the lower conduction edge in As₂Se₃ and the higher valence edge in BAs"}, "standard_errors": {}, "definitions": {"valence_offset_eV": "The film's valence edge less the substrate's.", "conduction_offset_eV": "The film's conduction edge less the substrate's.", "work_of_separation_J_per_m2": "The energy to part the interface into two relaxed slabs, with the film still strained.", "shortest_distance_across_A": "The shortest distance between an atom of the substrate and one of the film.", "interface_dipole_eV": "How far joining raises the film's levels against the substrate's, from where a common vacuum level puts them."}, "search": ["the learned potential PET-MAD, with D3's dispersion, relaxed 32 placings, and has a work of separation of 0.33 J/m² for this one", "As₂Se₃ ends, before relaxing and in one cell of its face, in Se₂, As₂Se at 1.0 Å, As₂Se at 2.2 Å, Se₂ at 3.0 Å", "BAs ends, before relaxing and in one cell of its face, in BAs, BAs at 1.7 Å"], "other_endings": [], "bonding": "shortest distance across 2.11 Å (B–Se, the film's atom first); contacts within 1.17 times their covalent radii and 0.7 Å of both atoms' shortest: B–Se 1.9 per nm² at 2.11–2.12 Å", "structure": {"cell_A": [[8.613, 0.0, 0.0], [-0.109, 12.122, 0.0], [0.0, 0.0, 60.48]], "symbols": "Se Se As As Se Se As As Se Se Se Se As As Se Se As As Se Se Se Se As As Se Se As As Se Se Se Se As As Se Se As As Se Se Se Se As As Se Se As As Se Se Se Se As As Se Se As As Se Se Se Se As As Se Se As As Se Se Se Se As As Se Se As As Se Se Se Se As As Se Se As As Se Se Se Se As As Se Se As As Se Se B As B As B As B As B As B As B As B As B As B As B As B As B As B As B As B As B As B As B As B As B As B As B As B As B As B As B As B As B As B As B As B As B As B As B As B As B As B As B As B As B As B As B As B As B As B As B As B As B As B As B As B As B As B As B As B As B As B As B As B As B As B As B As B As B As B As B As B As B As B As B As B As B As B As B As B As B As B As B As B As B As B As B As B As", "substrate_atoms": 100, "positions_from_the_learned_potential_A": [[2.31, 10.37, 6.7], [2.38, 4.96, 6.85], [3.85, 12.05, 7.55], [3.94, 3.3, 7.69], [0.33, 7.64, 7.75], [2.53, 1.57, 8.69], [1.75, 9.35, 8.78], [1.75, 6.02, 8.9], [0.17, 11.0, 9.6], [0.22, 4.33, 9.78], [4.12, 7.92, 11.68], [4.18, 1.18, 11.97], [2.62, 6.2, 12.53], [2.61, 2.86, 12.75], [1.81, 10.65, 12.79], [4.01, 4.59, 13.75], [0.4, 8.92, 13.8], [0.52, 0.13, 14.02], [1.97, 7.25, 14.58], [2.02, 1.86, 14.87], [2.17, 10.26, 16.67], [2.23, 4.88, 16.96], [3.68, 11.99, 17.52], [3.8, 3.2, 17.74], [0.18, 7.53, 17.78], [2.39, 1.47, 18.74], [1.59, 9.26, 18.79], [1.58, 5.93, 19.01], [0.02, 10.94, 19.57], [0.07, 4.2, 19.86], [4.12, 7.92, 21.66], [4.18, 1.18, 21.95], [2.62, 6.2, 22.51], [2.61, 2.86, 22.73], [1.81, 10.65, 22.78], [4.01, 4.59, 23.74], [0.4, 8.92, 23.78], [0.52, 0.13, 24.0], [1.97, 7.25, 24.56], [2.02, 1.86, 24.85], [2.46, 10.61, 27.09], [2.6, 4.93, 27.07], [3.83, 12.07, 28.41], [3.84, 3.19, 28.2], [0.29, 7.79, 27.57], [2.34, 1.62, 29.31], [1.42, 9.45, 28.93], [1.68, 6.2, 28.91], [8.42, 11.19, 29.51], [0.14, 4.5, 29.58], [6.62, 10.37, 6.7], [6.69, 4.96, 6.85], [8.16, 12.05, 7.55], [8.25, 3.3, 7.69], [4.64, 7.64, 7.75], [6.84, 1.57, 8.69], [6.05, 9.35, 8.78], [6.05, 6.02, 8.9], [4.48, 11.0, 9.6], [4.52, 4.33, 9.78], [8.43, 7.92, 11.68], [8.48, 1.18, 11.97], [6.92, 6.2, 12.53], [6.91, 2.86, 12.75], [6.11, 10.65, 12.79], [8.32, 4.59, 13.75], [4.71, 8.92, 13.8], [4.82, 0.13, 14.02], [6.28, 7.25, 14.58], [6.33, 1.86, 14.87], [6.48, 10.26, 16.67], [6.53, 4.88, 16.96], [7.99, 11.99, 17.52], [8.1, 3.2, 17.74], [4.49, 7.53, 17.78], [6.7, 1.47, 18.74], [5.9, 9.26, 18.79], [5.89, 5.93, 19.01], [4.33, 10.94, 19.57], [4.38, 4.2, 19.86], [8.43, 7.92, 21.66], [8.48, 1.18, 21.95], [6.92, 6.2, 22.51], [6.91, 2.86, 22.73], [6.11, 10.65, 22.78], [8.32, 4.59, 23.74], [4.71, 8.92, 23.78], [4.82, 0.13, 24.0], [6.28, 7.25, 24.56], [6.33, 1.86, 24.85], [6.26, 10.52, 26.76], [6.39, 4.9, 26.88], [8.09, 0.03, 27.37], [8.17, 3.43, 27.49], [4.66, 7.63, 27.82], [6.88, 1.69, 28.6], [6.24, 9.24, 28.8], [6.18, 6.1, 28.94], [4.33, 10.23, 30.1], [5.13, 4.15, 30.15], [7.16, 10.14, 53.3], [5.16, 9.93, 53.78], [7.34, 6.9, 52.05], [8.08, 8.87, 52.05], [7.3, 9.94, 50.37], [5.16, 9.93, 50.37], [4.43, 10.94, 48.7], [8.04, 8.91, 48.7], [7.31, 9.93, 47.02], [5.16, 9.92, 47.02], [4.43, 10.94, 45.35], [8.04, 8.91, 45.35], [7.31, 9.93, 43.67], [5.16, 9.92, 43.67], [7.34, 6.9, 42.0], [8.04, 8.91, 42.0], [7.31, 9.93, 40.33], [5.16, 9.92, 40.33], [4.43, 10.94, 38.65], [8.04, 8.91, 38.65], [7.31, 9.93, 36.98], [5.16, 9.92, 36.98], [4.43, 10.94, 35.29], [8.03, 8.91, 35.31], [7.29, 9.92, 33.63], [5.17, 9.92, 33.59], [4.36, 11.04, 32.05], [8.06, 8.89, 31.94], [7.22, 4.08, 53.3], [5.22, 3.87, 53.78], [7.39, 0.84, 52.05], [8.13, 2.81, 52.05], [7.36, 3.88, 50.37], [5.21, 3.87, 50.37], [4.48, 4.88, 48.7], [8.1, 2.85, 48.7], [7.36, 3.87, 47.02], [5.22, 3.86, 47.02], [4.48, 4.88, 45.35], [8.1, 2.85, 45.35], [7.36, 3.87, 43.67], [5.22, 3.86, 43.67], [7.39, 0.84, 42.0], [8.1, 2.85, 42.0], [7.36, 3.87, 40.33], [5.22, 3.86, 40.33], [4.48, 4.88, 38.65], [8.1, 2.85, 38.65], [7.36, 3.87, 36.98], [5.22, 3.86, 36.98], [4.48, 4.88, 35.29], [8.09, 2.86, 35.31], [7.34, 3.86, 33.63], [5.22, 3.86, 33.6], [4.43, 4.94, 31.98], [8.11, 2.79, 31.99], [1.51, 0.03, 53.3], [8.01, 11.95, 53.78], [1.58, 8.92, 52.05], [2.32, 10.89, 52.05], [1.54, 11.96, 50.37], [8.01, 11.95, 50.37], [7.39, 0.84, 48.7], [2.28, 10.93, 48.7], [1.55, 11.95, 47.02], [8.02, 11.94, 47.02], [7.39, 0.84, 45.35], [2.28, 10.93, 45.35], [1.55, 11.95, 43.67], [8.02, 11.94, 43.67], [1.58, 8.92, 42.0], [2.28, 10.93, 42.0], [1.55, 11.95, 40.33], [8.02, 11.94, 40.33], [7.39, 0.84, 38.65], [2.28, 10.93, 38.65], [1.55, 11.95, 36.98], [8.02, 11.94, 36.98], [7.37, 0.84, 35.32], [2.28, 10.93, 35.32], [1.52, 11.97, 33.68], [8.03, 11.89, 33.65], [7.22, 1.01, 32.39], [2.23, 10.96, 32.03], [1.46, 6.1, 53.3], [8.07, 5.89, 53.78], [1.63, 2.86, 52.05], [2.37, 4.83, 52.05], [1.6, 5.9, 50.37], [8.07, 5.89, 50.37], [7.34, 6.9, 48.7], [2.34, 4.87, 48.7], [1.6, 5.89, 47.02], [8.07, 5.88, 47.02], [7.34, 6.9, 45.35], [2.34, 4.87, 45.35], [1.6, 5.89, 43.67], [8.07, 5.88, 43.67], [1.63, 2.86, 42.0], [2.34, 4.87, 42.0], [1.6, 5.89, 40.33], [8.07, 5.88, 40.33], [7.34, 6.9, 38.65], [2.34, 4.87, 38.65], [1.6, 5.89, 36.98], [8.07, 5.88, 36.98], [7.33, 6.9, 35.31], [2.34, 4.88, 35.32], [1.61, 5.87, 33.64], [8.11, 5.83, 33.63], [7.2, 7.08, 32.36], [2.3, 4.87, 31.94], [4.36, 2.05, 53.3], [2.36, 1.85, 53.78], [4.43, 10.94, 52.05], [5.28, 0.79, 52.05], [4.51, 1.86, 50.37], [2.36, 1.85, 50.37], [1.63, 2.86, 48.7], [5.25, 0.83, 48.7], [4.51, 1.85, 47.02], [2.37, 1.84, 47.02], [1.63, 2.86, 45.35], [5.25, 0.83, 45.35], [4.51, 1.85, 43.67], [2.37, 1.84, 43.67], [4.43, 10.94, 42.0], [5.25, 0.83, 42.0], [4.51, 1.85, 40.33], [2.37, 1.84, 40.33], [1.63, 2.86, 38.65], [5.25, 0.83, 38.65], [4.51, 1.85, 36.98], [2.37, 1.84, 36.98], [1.62, 2.87, 35.32], [5.24, 0.84, 35.31], [4.53, 1.87, 33.63], [2.41, 1.8, 33.65], [1.5, 3.03, 32.37], [5.25, 0.89, 31.92], [4.31, 8.12, 53.3], [2.31, 7.91, 53.78], [4.48, 4.88, 52.05], [5.22, 6.85, 52.05], [4.45, 7.92, 50.37], [2.31, 7.91, 50.37], [1.58, 8.92, 48.7], [5.19, 6.89, 48.7], [4.46, 7.91, 47.02], [2.31, 7.9, 47.02], [1.58, 8.92, 45.35], [5.19, 6.89, 45.35], [4.46, 7.91, 43.67], [2.31, 7.9, 43.67], [4.48, 4.88, 42.0], [5.19, 6.89, 42.0], [4.46, 7.91, 40.33], [2.31, 7.9, 40.33], [1.58, 8.92, 38.65], [5.19, 6.89, 38.65], [4.46, 7.91, 36.98], [2.31, 7.9, 36.98], [1.57, 8.92, 35.31], [5.19, 6.9, 35.3], [4.48, 7.93, 33.62], [2.36, 7.84, 33.62], [1.44, 9.12, 32.39], [5.21, 6.94, 31.9]], "relaxed_positions_A": [[2.31, 10.37, 6.7], [2.38, 4.96, 6.85], [3.85, 12.05, 7.55], [3.94, 3.3, 7.69], [0.33, 7.64, 7.75], [2.53, 1.57, 8.69], [1.75, 9.35, 8.78], [1.75, 6.02, 8.9], [0.17, 11.0, 9.6], [0.22, 4.33, 9.78], [4.12, 7.92, 11.68], [4.18, 1.18, 11.97], [2.62, 6.2, 12.53], [2.61, 2.86, 12.75], [1.81, 10.65, 12.79], [4.01, 4.59, 13.75], [0.4, 8.92, 13.8], [0.52, 0.13, 14.02], [1.97, 7.25, 14.58], [2.02, 1.86, 14.87], [2.17, 10.26, 16.67], [2.23, 4.88, 16.96], [3.68, 11.99, 17.52], [3.8, 3.2, 17.74], [0.18, 7.53, 17.78], [2.39, 1.47, 18.74], [1.59, 9.26, 18.79], [1.58, 5.93, 19.01], [0.02, 10.94, 19.57], [0.07, 4.2, 19.86], [4.12, 7.92, 21.66], [4.18, 1.18, 21.95], [2.62, 6.2, 22.51], [2.61, 2.86, 22.73], [1.81, 10.65, 22.78], [4.01, 4.59, 23.74], [0.4, 8.92, 23.78], [0.52, 0.13, 24.0], [1.97, 7.25, 24.56], [2.02, 1.86, 24.85], [2.49, 10.54, 27.12], [2.69, 4.88, 27.05], [3.86, 12.05, 28.43], [3.87, 3.14, 28.2], [0.31, 7.74, 27.56], [2.35, 1.57, 29.29], [1.43, 9.39, 28.95], [1.7, 6.15, 28.87], [8.41, 11.13, 29.49], [0.18, 4.42, 29.52], [6.62, 10.37, 6.7], [6.69, 4.96, 6.85], [8.16, 12.05, 7.55], [8.25, 3.3, 7.69], [4.64, 7.64, 7.75], [6.84, 1.57, 8.69], [6.05, 9.35, 8.78], [6.05, 6.02, 8.9], [4.48, 11.0, 9.6], [4.52, 4.33, 9.78], [8.43, 7.92, 11.68], [8.48, 1.18, 11.97], [6.92, 6.2, 12.53], [6.91, 2.86, 12.75], [6.11, 10.65, 12.79], [8.32, 4.59, 13.75], [4.71, 8.92, 13.8], [4.82, 0.13, 14.02], [6.28, 7.25, 14.58], [6.33, 1.86, 14.87], [6.48, 10.26, 16.67], [6.53, 4.88, 16.96], [7.99, 11.99, 17.52], [8.1, 3.2, 17.74], [4.49, 7.53, 17.78], [6.7, 1.47, 18.74], [5.9, 9.26, 18.79], [5.89, 5.93, 19.01], [4.33, 10.94, 19.57], [4.38, 4.2, 19.86], [8.43, 7.92, 21.66], [8.48, 1.18, 21.95], [6.92, 6.2, 22.51], [6.91, 2.86, 22.73], [6.11, 10.65, 22.78], [8.32, 4.59, 23.74], [4.71, 8.92, 23.78], [4.82, 0.13, 24.0], [6.28, 7.25, 24.56], [6.33, 1.86, 24.85], [6.29, 10.46, 26.73], [6.38, 4.89, 26.85], [8.12, -0.03, 27.34], [8.19, 3.41, 27.4], [4.68, 7.62, 27.81], [6.95, 1.68, 28.56], [6.28, 9.22, 28.81], [6.2, 6.07, 28.91], [4.35, 10.21, 30.13], [5.14, 4.13, 30.2], [7.13, 10.15, 53.3], [5.13, 9.94, 53.79], [7.3, 6.91, 52.06], [8.04, 8.88, 52.06], [7.27, 9.95, 50.37], [5.13, 9.94, 50.37], [4.39, 10.95, 48.7], [8.01, 8.92, 48.7], [7.27, 9.94, 47.03], [5.13, 9.93, 47.03], [4.39, 10.95, 45.36], [8.01, 8.92, 45.36], [7.27, 9.94, 43.68], [5.13, 9.93, 43.68], [7.3, 6.91, 42.01], [8.01, 8.92, 42.01], [7.27, 9.94, 40.33], [5.13, 9.93, 40.33], [4.39, 10.95, 38.66], [8.01, 8.92, 38.66], [7.27, 9.94, 36.98], [5.13, 9.93, 36.98], [4.4, 10.95, 35.3], [8.01, 8.92, 35.31], [7.25, 9.94, 33.65], [5.13, 9.93, 33.61], [4.34, 11.06, 32.07], [8.02, 8.9, 31.94], [7.18, 4.09, 53.3], [5.18, 3.88, 53.79], [7.36, 0.85, 52.06], [8.1, 2.82, 52.06], [7.33, 3.89, 50.37], [5.18, 3.88, 50.37], [4.45, 4.89, 48.7], [8.07, 2.86, 48.7], [7.33, 3.88, 47.03], [5.19, 3.87, 47.03], [4.45, 4.89, 45.36], [8.07, 2.86, 45.36], [7.33, 3.88, 43.68], [5.19, 3.87, 43.68], [7.36, 0.85, 42.01], [8.07, 2.86, 42.01], [7.33, 3.88, 40.33], [5.19, 3.87, 40.33], [4.45, 4.89, 38.66], [8.07, 2.86, 38.66], [7.33, 3.88, 36.98], [5.19, 3.87, 36.98], [4.45, 4.89, 35.3], [8.06, 2.86, 35.32], [7.3, 3.88, 33.67], [5.18, 3.87, 33.61], [4.39, 4.96, 32.0], [8.05, 2.83, 32.01], [1.48, 0.04, 53.3], [7.98, 11.96, 53.79], [1.54, 8.93, 52.06], [2.28, 10.9, 52.06], [1.51, 11.97, 50.37], [7.98, 11.96, 50.37], [7.36, 0.85, 48.7], [2.25, 10.94, 48.7], [1.51, 11.96, 47.03], [7.98, 11.95, 47.03], [7.36, 0.85, 45.36], [2.25, 10.94, 45.36], [1.51, 11.96, 43.68], [7.98, 11.95, 43.68], [1.54, 8.93, 42.01], [2.25, 10.94, 42.01], [1.51, 11.96, 40.33], [7.98, 11.95, 40.33], [7.36, 0.85, 38.66], [2.25, 10.94, 38.66], [1.51, 11.96, 36.98], [7.98, 11.95, 36.98], [7.34, 0.86, 35.32], [2.26, 10.94, 35.32], [1.5, 11.97, 33.69], [8.01, 11.89, 33.65], [7.19, 1.04, 32.43], [2.19, 10.98, 31.99], [1.42, 6.11, 53.3], [8.04, 5.9, 53.79], [1.6, 2.87, 52.06], [2.34, 4.84, 52.06], [1.57, 5.91, 50.37], [8.03, 5.9, 50.37], [7.3, 6.91, 48.7], [2.31, 4.88, 48.7], [1.57, 5.9, 47.03], [8.04, 5.89, 47.03], [7.3, 6.91, 45.36], [2.31, 4.88, 45.36], [1.57, 5.9, 43.68], [8.04, 5.89, 43.68], [1.6, 2.87, 42.01], [2.31, 4.88, 42.01], [1.57, 5.9, 40.33], [8.04, 5.89, 40.33], [7.3, 6.91, 38.66], [2.31, 4.88, 38.66], [1.57, 5.9, 36.98], [8.04, 5.89, 36.98], [7.29, 6.92, 35.32], [2.31, 4.88, 35.32], [1.58, 5.88, 33.65], [8.07, 5.84, 33.64], [7.16, 7.1, 32.39], [2.26, 4.89, 31.93], [4.33, 2.07, 53.3], [2.33, 1.86, 53.79], [4.4, 10.95, 52.06], [5.25, 0.8, 52.06], [4.47, 1.87, 50.37], [2.33, 1.86, 50.37], [1.6, 2.87, 48.7], [5.21, 0.84, 48.7], [4.48, 1.86, 47.03], [2.33, 1.85, 47.03], [1.6, 2.87, 45.36], [5.21, 0.84, 45.36], [4.48, 1.86, 43.68], [2.33, 1.85, 43.68], [4.39, 10.95, 42.01], [5.21, 0.84, 42.01], [4.48, 1.86, 40.33], [2.33, 1.85, 40.33], [1.6, 2.87, 38.66], [5.21, 0.84, 38.66], [4.48, 1.86, 36.98], [2.33, 1.85, 36.98], [1.59, 2.88, 35.32], [5.21, 0.85, 35.31], [4.5, 1.87, 33.63], [2.38, 1.8, 33.65], [1.45, 3.06, 32.42], [5.22, 0.9, 31.9], [4.28, 8.13, 53.3], [2.28, 7.92, 53.79], [4.45, 4.89, 52.06], [5.19, 6.86, 52.06], [4.42, 7.93, 50.37], [2.27, 7.92, 50.37], [1.54, 8.93, 48.7], [5.16, 6.9, 48.7], [4.42, 7.92, 47.03], [2.28, 7.91, 47.03], [1.54, 8.93, 45.36], [5.16, 6.9, 45.36], [4.42, 7.92, 43.68], [2.28, 7.91, 43.68], [4.45, 4.89, 42.01], [5.16, 6.9, 42.01], [4.42, 7.92, 40.33], [2.28, 7.91, 40.33], [1.54, 8.93, 38.66], [5.16, 6.9, 38.66], [4.42, 7.92, 36.98], [2.28, 7.91, 36.98], [1.54, 8.94, 35.31], [5.16, 6.9, 35.31], [4.45, 7.93, 33.63], [2.33, 7.85, 33.63], [1.41, 9.14, 32.42], [5.17, 6.97, 31.89]], "largest_force_eV_per_A": 0.018}, "run_times": ["structure search with the learned potential PET-MAD and D3 (268 atoms): 768 s on 16 vCPUs (AMD EPYC).", "r²SCAN+rVV10 potentials and edges of a bulk crystal in our DFT code, 2 runs (2 to 20 atoms): 4 to 7 s each on 16 vCPUs (AMD EPYC).", "HSE06 band edges of a bulk crystal in our DFT code, 2 runs (2 to 20 atoms): 8 to 35 s each on 16 vCPUs (AMD EPYC, Intel Xeon).", "r²SCAN+rVV10 relaxation of a slab in our DFT code, 3 runs (100 to 268 atoms): 160 to 1,328 s each on 16 vCPUs (AMD EPYC).", "r²SCAN+rVV10 single point of a slab in our DFT code, 3 runs (100 to 268 atoms): 109 to 517 s each on 16 vCPUs (AMD EPYC, Intel Xeon)."]}